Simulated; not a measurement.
{"formula": "SrLa4Te6", "space_group": "Cmcm", "property": "orbital make-up of the electronic states", "method": {"name": "r²SCAN+rVV10, with Löwdin's projections of the states", "program": "our DFT code", "known_error": "In our tests on 61 crystals, our DFT code and VASP agreed within 0.05 eV on a centre and 1 point on a share nine times in ten, but another choice of orbitals often changes a share by 10 to 60% of itself, and typically moves a centre by 0.1 eV, or by 0.3 for an early metal's d and 0.7 for a metal's p."}, "notes": ["Our DFT code projects the states on free atoms' orbitals, made orthogonal by Löwdin's method, and our own script averages over energy, so counts and shares are approximate.", "A shell's centre is the mean energy of the middle 80% of its filled states, over all its element's atoms, and its marks are the means around their 10% and 90% points. Its count includes its share of the bonds, so a formally empty shell has one too.", "Energies are from the Fermi level, and states are counted down to −12 eV, or −17 for La 5d, Te 5s and Te 5p. A shell may have gaps between its marks, so its centre is a mean and needn't be a level. Weight in a distant band can pull a mark far out, and the centre too.", "Densities of states are of both spins, and are converged to about 5%, except beside narrow peaks and in dips. Those at the Fermi level are averaged over about 0.1 eV, so beside a steep edge they take in its tail.", "The rest of the states lies in shells that aren't named, such as most elements' outer s, or in no orbital, as between the atoms. Most metals' empty p shells aren't projected on, so their neighbours' counts and shares take in part of that weight.", "The empty d shell of Sr is projected on for the shares, and not for the counts.", "The d shells of Sr and La are wide enough to take in part of the neighbours' states, so their weight in the filled states and at the Fermi level can be too high.", "The f shell of La is empty in the free atom, so its count is mixed in from other states, and its weight in the filled states and at the Fermi level depends much on the projection.", "These states are calculated without spin–orbit coupling, which would split Te 5p."], "values": {"filled_shells": {"La 5d": {"electrons_per_atom": 2.0, "centre_eV": null, "lower_mark_eV": null, "upper_mark_eV": -0.3}, "La 4f": {"electrons_per_atom": 0.2, "centre_eV": -2.33, "lower_mark_eV": -4.5, "upper_mark_eV": -0.2}, "Te 5s": {"electrons_per_atom": 1.7, "centre_eV": -11.6, "lower_mark_eV": -12.2, "upper_mark_eV": -10.9}, "Te 5p": {"electrons_per_atom": 4.6, "centre_eV": -3.26, "lower_mark_eV": -4.4, "upper_mark_eV": -2.1}}, "states_at_the_fermi_level_per_eV_per_atom": 0.36, "mean_states_per_eV_per_atom_in_ranges_from_the_fermi_level": {"−1.5 to 0 eV": 0.12, "−0.3 to 0 eV": 0.33, "0 to 0.3 eV": 0.49, "0 to 1.5 eV": 2.14}, "shares_at_the_fermi_level_percent": {"La 5d": 72, "La 4f": 12, "Te 5p": 9, "Sr 4d": 1, "the rest": 5}, "states_at_the_fermi_level_per_eV_per_atom_of_its_element": {"Sr 4d": 0.052, "La 5d": 0.71, "La 4f": 0.12, "Te 5s": 0.002, "Te 5p": 0.058}}, "structure": {"cell": {"a": 4.552, "b": 15.012, "c": 23.332}, "sites": [["Sr", "4c", 0, 0.1606, 0.25], ["La", "8f", 0, 0.0895, 0.6294], ["La", "8f", 0, 0.3606, 0.5395], ["Te", "4a", 0, 0, 0], ["Te", "4c", 0, 0.8182, 0.25], ["Te", "8f", 0, 0.2704, 0.0893], ["Te", "8f", 0, 0.4498, 0.665]], "relaxed_in": "r²SCAN+rVV10", "starting_structure": "a guess, made by putting other elements into a known structure and scaling its cell"}, "ground_state": {"method": "r²SCAN+rVV10", "program": "our DFT code", "energy_above_hull_meV_per_atom": 45, "magnetic_order": "none"}, "notes_on_the_results": {"notes": ["Part of La 5d lies far down, among the s bands, which pull its lower mark down to −8.9 eV, and can pull its centre too, which comes out at −3.31 eV, so neither is given as a value.", "Within 1.5 eV of the Fermi level the density of states, per eV and atom and averaged over about 0.1 eV, is highest (11.03) at the upper end of that range. Unaveraged, it is under 0.002, as in a gap or a very light band, from about −1.58 to −1.08 eV."]}, "run_times": {"this_property": ["Our DFT code, r²SCAN+rVV10 single point with density of states, 2 runs (22 atoms, 192 k-points, 675-point k-mesh for the density of states): 3.9 to 4.6 min each on 16 vCPUs (Intel Xeon).", "Of these, the runs added for the analysis of the shells (methods run: r²SCAN+rVV10) used 63 vCPU-minutes.", "Of these, the runs added for the analysis of the Fermi level (methods run: r²SCAN+rVV10) used 74 vCPU-minutes.", "A calculation may also rest on runs that weren't added for it."]}}